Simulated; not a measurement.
{"series": "Adsorption of CHx on fluorinated α-Al₂O₃(0001), with 15.3 bridging F per nm²", "what_changes": "the number of H", "about": "These values are gathered from the members' own records, and the series may have further members that aren't given here. A pair of members is compared in the methods that have both. The methods disagree on it if two put it in opposite orders, each by more than any stated margin, and it's otherwise too close to tell if one is within that margin. Signs are counted likewise. A percentage is null where the mean size is within the margin. Agreement between methods doesn't show that they're right.", "quantities": [{"quantity": "adsorption energy, in eV", "methods_and_checks": ["Plane-wave PAW DFT, with one adsorbate in a periodic slab's cell. A learned potential proposed the poses, r²SCAN+rVV10 relaxed the best, and the other functionals took its lowest structure, which they relaxed again on metals and left as it was elsewhere, so another form may be lower in them. Each value is for the lowest structure found in which the adsorbate stays whole, counted from the clean slab and the free adsorbate, and is negative for binding. A member that reacted in every start, or in effect in its lowest structure, is missing. Reactions weren't searched for and no barrier was calculated, so a member with no remark on a lower product may be only metastable too. Members can also differ in their cell, as each one's coverage shows, and unlike surfaces in their slab's thickness and in how fully they're ended."], "members": [{"member": "CH2", "note": "0.7 per nm²; C bonded to the surface's Al at 1.97 Å, with 1 Al–F bond of the slab opened; the search also met a lower product of a reaction, at -0.34 eV in r²SCAN+rVV10; its class is unchecked against measurements", "r²SCAN+rVV10": -0.13, "rev-vdW-DF2": -0.43, "RPBE-D3": -0.16, "HSE06-D3": -0.32, "ωB97M-V": -0.47}, {"member": "CH3", "note": "0.7 per nm²; no bond to the surface; its class is unchecked against measurements", "r²SCAN+rVV10": -0.11, "rev-vdW-DF2": -0.1, "RPBE-D3": -0.12, "HSE06-D3": -0.13, "ωB97M-V": -0.11}, {"member": "CH4", "note": "0.7 per nm²; no bond to the surface; its class is unchecked against measurements", "r²SCAN+rVV10": -0.11, "rev-vdW-DF2": -0.1, "RPBE-D3": -0.13, "HSE06-D3": -0.14, "ωB97M-V": -0.12}], "agreement": {"margin": 0.05, "all methods": {"on_each_member's_sign": {"agree": 3, "disagree": 0}, "on_each_pair's_order": {"agree": 0, "disagree": 0, "too_close_to_tell": 3}}, "rev-vdW-DF2 against r²SCAN+rVV10": {"on_each_member's_sign": {"agree": 3, "disagree": 0}, "on_each_pair's_order": {"agree": 0, "disagree": 0, "too_close_to_tell": 3}, "mean_difference": -0.0933, "mean_absolute_difference_as_percent_of_the_mean_size": 91.4, "mean_absolute_difference_in_changes_between_members_as_percent_of_their_mean_size": null}, "RPBE-D3 against r²SCAN+rVV10": {"on_each_member's_sign": {"agree": 3, "disagree": 0}, "on_each_pair's_order": {"agree": 0, "disagree": 0, "too_close_to_tell": 3}, "mean_difference": -0.02, "mean_absolute_difference_as_percent_of_the_mean_size": 17.1, "mean_absolute_difference_in_changes_between_members_as_percent_of_their_mean_size": null}, "HSE06-D3 against r²SCAN+rVV10": {"on_each_member's_sign": {"agree": 3, "disagree": 0}, "on_each_pair's_order": {"agree": 0, "disagree": 0, "too_close_to_tell": 3}, "mean_difference": -0.08, "mean_absolute_difference_as_percent_of_the_mean_size": 68.6, "mean_absolute_difference_in_changes_between_members_as_percent_of_their_mean_size": null}, "ωB97M-V against r²SCAN+rVV10": {"on_each_member's_sign": {"agree": 3, "disagree": 0}, "on_each_pair's_order": {"agree": 0, "disagree": 0, "too_close_to_tell": 3}, "mean_difference": -0.117, "mean_absolute_difference_as_percent_of_the_mean_size": 100.0, "mean_absolute_difference_in_changes_between_members_as_percent_of_their_mean_size": null}}}]}